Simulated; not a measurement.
{"formula": "TiAgAl", "space_group": "Imma", "property": "magnetic ground state among collinear orders", "method": {"name": "r²SCAN", "program": "dft", "known_error": "On metals with no moment on V to Ni or in an f shell in our tests, it told rightly whether a magnet has a net moment or is an antiferromagnet in 4 of 7, gave moments to 7 of 18 that have no magnetic order, and made weak magnets' moments several times too large. Its competing phases and elements may have used any of our builds. Put on one zero, their energies agreed within 0.13 meV per atom in nine of ten, but about one magnetic run in fifty ended in another state."}, "notes": ["The moments are spins alone, and a site's is that within a sphere whose radius is about 0.4 of its atom's shortest bond.", "The polarisation is averaged over about 0.1 eV.", "r²SCAN can give a metal moments that are too large, or that the real one lacks, and can choose the wrong order."], "caution": "Some of these results are doubtful; see the notes after them.", "structure": {"cell": {"a": 5.296, "b": 5.244, "c": 7.241}, "sites": [["Ti", "4e", 0, 0.25, 0.6292], ["Ag", "4c", 0.25, 0.25, 0.25], ["Al", "4a", 0, 0, 0]], "relaxed_in": "r²SCAN", "starting_structure": "a guess, made by putting other elements into a known structure and scaling its cell"}, "values": {"magnetic_order": "ferromagnetic", "kind_of_order_is_decided_in_this_method": true, "net_moment_μB_per_formula_unit": 1.45, "magnetisation_T": 0.34, "site_moments_μB": {"Ti": 1.12, "Ag": 0.04}, "spin_polarisation_at_fermi_level_percent": 16, "list_of_orders": [{"order": "parallel spins", "energy_meV_per_magnetic_atom": 0}, {"order": "spins opposed in half of the Ti–Ti pairs at 3.17 Å, none at 3.22 Å and all at 5.98 Å", "energy_meV_per_magnetic_atom": 38}, {"order": "spins opposed in half of the Ti–Ti pairs at 3.17 Å, none at 3.22 Å and none at 5.98 Å", "energy_meV_per_magnetic_atom": 41}, {"order": "spins opposed in none of the Ti–Ti pairs at 3.17 Å, half at 3.22 Å and half at 5.98 Å", "energy_meV_per_magnetic_atom": 51}, {"order": "spins opposed in all of the Ti–Ti pairs at 3.17 Å, none at 3.22 Å and none at 5.98 Å (0.9 μB on Ti)", "energy_meV_per_magnetic_atom": 81}]}, "ground_state": {"method": "r²SCAN", "program": "dft", "energy_above_hull_meV_per_atom": 114}, "notes_on_the_results": {"notes": ["By their coarse meshes of k-points, the list's energies can be several meV off.", "This is the lowest state found from 12 collinear starts. The list's distances and energies, per Ti, are from rougher runs with fewer k-points, on the structure relaxed from parallel spins. With the two compared states relaxed and with the full k-points, the best other state lies 30 meV per Ti higher. The list leaves out further states, from +97 up."]}}